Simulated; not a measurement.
{"reaction": "Al(CH3)(NH2)2 + NH3 → Al(NH2)3 + CH4", "what": "Protolysis in the gas: the NH2 of NH3 takes the place of CH3 on Al, and that leaves with its H.", "about": "One reaction of two uncharged molecules in the gas. The first is a precursor for atomic layer or chemical vapour deposition, a fragment of one or the product of its earlier exchanges, and the other a co-reactant, etchant, by-product or radical that it may meet. Such reactions run where doses overlap, and are only analogues of those on a surface. The reaction was listed by rule, so the same pair may react faster in another way, and its molecules may never have been made. Each is taken as a monomer, though some, such as BH3 and many of Al's, dimerise. Formulas show which atoms are joined, and no multiple bonds.", "method": {"program": "PySCF 2.15.1, in Gaussian basis sets with density fitting. Elements beyond Kr have scalar-relativistic core potentials, and lighter ones no relativity.", "search": "The learned potential OrbMol-v2 searched each molecule's shapes, conformers and spins. It sought the path from random guesses with the bonds half made, and by drawing the free molecules together, and followed each saddle down on both sides. Isomers of one complex are taken to interconvert freely.", "structures": "The lowest few forms of each molecule and the lowest path's saddles were relaxed in ωB97X-D3(BJ), in def2-TZVP with def2-SVP on C and H. So were that path's intermediates, and the reactants' complex and the deepest one where the potential binds them by over 34 kJ/mol, in one whole spin. That functional also gave the harmonic vibrations (by finite differences), the dipoles, the Mayer bond orders and the Hirshfeld charges, whose free atoms are spherical, spin-restricted Hartree–Fock ones.", "energies": "Single points on those structures in def2-TZVPD, with no counterpoise correction. ωB97M-V is the main method, and each molecule has the spin that is lowest in it. Open shells are unrestricted, and so is a singlet saddle, pair's complex or molecule with a partly filled d shell, where ωB97X-D3(BJ) finds that lower. Those states were tested for stability only in that functional, from which the others start. The d⁰ molecules of Cr, Ru and Os were tested too, unless a doubt says otherwise, but are taken as open shells only where all four functionals prefer that by 8 kJ/mol or more, since exact exchange favours it. Other singlet molecules are restricted and untested. r²SCAN has no exact exchange, and usually puts barriers too low. Spin–orbit coupling is left out, but for the levels of free O, OH and halogen atoms, which are from separate first-order PBE0 runs in our DFT code.", "CCSD(T)": "On restricted Hartree–Fock orbitals with a frozen core, in def2-TZVPP, plus MP2's change on going to def2-QZVPP. It isn't extrapolated to a complete basis. Transition metals' outer s and p shells, and the d shells of Ga to Br and In to I, are correlated in these valence bases with no counterpoise correction, which overbinds their saddles and complexes (by up to 26 kJ/mol, or 39%, in a few tests in MP2).", "thermal_terms": "Ideal gases at 1 bar, of rigid rotors with unscaled harmonic vibrations, each in one conformer. The entropy of modes under about 100 cm⁻¹ is damped by Grimme's formula. All the methods share these terms.", "rates": "Transition-state theory from the free reactants over each saddle, with Eckart's tunnelling. That is in series with their meeting, as hard spheres 5 Å across, and with the products' parting, by detailed balance with such a meeting (or for a single product, with its falling apart at kT/h). They're forward rates, in the limit of high pressure, with any complex in a steady state. An error of 10 kJ/mol changes one eightfold at 300 °C. The shared entropies' error can be tenfold too, and isn't in the spread."}, "known_errors": ["Against measurements on small molecules, ωB97M-V missed three of our five marks. Its reaction enthalpies are off by 7 kJ/mol on average (8%) in 27 cases with no transition metal, which passed, and by 20 (24%) in 14 with one, which missed. Its 16 rates of abstraction are off threefold on average, which passed. Its 12 other rates are off twentyfold, and their changes between like cases by 106%, which missed. The worst are its only two of transition metals: Ti(NMe2)4 with NH3 is ten million times too slow, for no known reason, and Fe(CO)4 with H2, which changes spin, 20,000 times too fast. Its 20 activation energies are off by 7 kJ/mol (42%), which missed. In that order CCSD(T), which lacks that Ti case, is off by 6%, 16%, elevenfold, eightfold and 21%. Four more cases have no calculated rate. Nearly all the rates are of silanes and germanes, and none is of Mo, W, Ru, Rh or Ir, nor of an exchange between centres, a silylation, an addition to an oxo or a transfer of O.", "In 47 random cases with a rate, most of them small, a separate search from other random starts gave one over ten times higher in 1 (2%), by 300,000 times, and over ten times lower in 2.", "DFT refines only the potential's lowest saddle for a stage, unless that fails. "], "molecules": {"Al(CH3)(NH2)2": {"spin": "singlet", "reacting_bonds": ["Al–C 1.95 Å, order 1.10"], "charges_e": ["Al +0.58"], "dipole_D": 0.48, "symmetry_number": 2}, "NH3": {"spin": "singlet", "reacting_bonds": ["H–N 1.01 Å, order 1.00"], "dipole_D": 1.7, "symmetry_number": 3}, "Al(NH2)3": {"spin": "singlet", "reacting_bonds": ["Al–N 1.77 Å, order 1.17"], "charges_e": ["Al +0.60"], "dipole_D": 0.0, "symmetry_number": 6}, "CH4": {"spin": "singlet", "reacting_bonds": ["H–C 1.10 Å, order 1.00"], "dipole_D": 0.0, "symmetry_number": 12}}, "reaction_enthalpy_at_298_K_kJ_mol": {"ωB97M-V": -81.7, "PW6B95-D3(BJ)": -82.7, "PBE0-D3(BJ)": -78.0, "r²SCAN-D4": -84.0, "CCSD(T)": -83.7, "range": "6.0 kJ/mol, 7% of their mean size", "signs": "agree"}, "of_which_zero_point_kJ_mol": -0.6, "reaction_entropy_at_298_K_J_mol_K": -21.5, "ωB97M-V_reaction_free_energy_at_1_bar_kJ_mol": {"100 °C": -73.7, "200 °C": -71.7, "300 °C": -69.7, "400 °C": -67.7}, "paths": [{"whole_spin": "singlet", "tries": 208, "path": "The lowest found. A lower one may exist.", "stages": [{"saddle_between": "the reactants' complex and the products' complex, by descents on the potential, whose saddle is like this one", "imaginary_mode_cm-1": "1481i", "enthalpy_over_the_free_reactants_at_298_K_kJ_mol": {"ωB97M-V": 48.8, "PW6B95-D3(BJ)": 47.6, "PBE0-D3(BJ)": 35.5, "r²SCAN-D4": 28.8, "CCSD(T)": 51.8, "range": "23.0 kJ/mol, 54% of their mean size", "signs": "agree"}, "of_which_zero_point_kJ_mol": -3.7, "entropy_at_298_K_J_mol_K": -147.8, "parting": ["Al–C 2.18 Å, order 0.60", "H–N 1.32 Å, order 0.41"], "forming": ["Al–N 1.92 Å, order 0.70", "H–C 1.44 Å, order 0.43"], "other_bonds_between_the_two": ["Al–H 1.81 Å, order 0.17"], "charge_on_the_first_reactants_atoms_e": -0.04, "structure_Å": "Al 0.00 0.00 0.00; C -1.06 1.73 0.78; H -0.28 1.67 1.56; H -2.02 1.55 1.28; H -1.03 2.78 0.44; N -0.53 -1.32 1.08; H -0.06 -2.21 1.16; H -1.32 -1.29 1.70; N 1.74 0.23 -0.34; H 2.12 0.61 -1.19; H 2.47 0.09 0.34; N -1.05 0.38 -1.56; H -0.64 0.78 -2.40; H -1.24 1.20 -0.54; H -1.82 -0.23 -1.81"}], "lowest_complexes_found": [{"what": "the reactants' complex", "enthalpy_over_the_free_reactants_at_298_K_kJ_mol": {"ωB97M-V": -76.6, "PW6B95-D3(BJ)": -74.7, "PBE0-D3(BJ)": -79.2, "r²SCAN-D4": -78.7, "range": "4.5 kJ/mol, 6% of their mean size", "signs": "agree"}, "entropy_at_298_K_J_mol_K": -131.7, "parting": ["Al–C 1.97 Å, order 1.07", "H–N 1.01 Å, order 0.96"], "forming": ["Al–N 2.08 Å, order 0.48", "H–C 3.10 Å, order 0.00"], "charge_on_the_first_reactants_atoms_e": -0.28}]}], "rates": {"°C": [100, 200, 300, 400], "log10_rate_constant_cm3_per_molecule_and_s": {"ωB97M-V": [-20.2, -18.8, -17.8, -17.1], "PW6B95-D3(BJ)": [-20.1, -18.7, -17.7, -17.0], "PBE0-D3(BJ)": [-18.4, -17.4, -16.6, -16.1], "r²SCAN-D4": [-17.5, -16.7, -16.0, -15.5], "CCSD(T)": [-20.6, -19.2, -18.1, -17.3], "range": [3.1, 2.5, 2.1, 1.8]}, "ωB97M-V_log10_chance_per_collision": [-11.0, -9.7, -8.7, -8.0], "ωB97M-V_limited_at_300_°C_by": "a saddle", "ωB97M-V_tunnelling_factor_at_the_highest_saddle": [5.2, 2.6, 1.9, 1.6]}, "run_times": ["search over shapes, conformers and spins, with the learned potential OrbMol-v2, 4 runs (4 to 11 atoms): 9 to 38 s each on 4 vCPUs (AMD EPYC, Intel Xeon).", "ωB97X-D3(BJ) relaxations and vibrations, and single points in four functionals, in PySCF, 3 runs (4 to 11 atoms): 15 to 341 s each on 4 vCPUs (AMD EPYC).", "ωB97X-D3(BJ) relaxations and vibrations, and single points in four functionals, in PySCF (10 atoms): 119 s on 8 vCPUs (AMD EPYC).", "search for a reaction's path, with the learned potential OrbMol-v2, 2 runs (15 atoms): 371 to 412 s each on 16 vCPUs (AMD EPYC).", "ωB97X-D3(BJ) saddle search and vibrations, and single points in four functionals, in PySCF (15 atoms): 446 s on 8 vCPUs (AMD EPYC).", "ωB97X-D3(BJ) relaxation of a complex, its vibrations, and single points in four functionals, in PySCF (15 atoms): 370 s on 8 vCPUs (AMD EPYC).", "CCSD(T) in a triple-zeta basis, and MP2 in that and a quadruple-zeta one, in PySCF (15 atoms): 1,047 s on 16 vCPUs (AMD EPYC).", "CCSD(T) in a triple-zeta basis, and MP2 in that and a quadruple-zeta one, in PySCF, 2 runs (10 to 11 atoms): 101 to 206 s each on 8 vCPUs (AMD EPYC, Intel Xeon).", "CCSD(T) in a triple-zeta basis, and MP2 in that and a quadruple-zeta one, in PySCF, 2 runs (4 to 5 atoms): 7 to 8 s each on 4 vCPUs (AMD EPYC)."]}